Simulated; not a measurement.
{"material": "Fm-3m Rb₂PbCl₆(100) on Pca2₁ ZrO₂(100)", "family": "junctions of semiconductors and insulators", "design": {"substrate": "ZrO2 Pca2_1", "film": "Rb2PbCl6", "fit": 1}, "method": "One abrupt interface between two stoichiometric slabs in vacuum, at 0 K, with the film strained to the substrate. Indices are on the axes of each space group's standard setting. Each crystal was relaxed beforehand in r²SCAN+rVV10 in VASP. The learned potential PET-MAD ranked its faces and endings, and with D3 chose the arrangement, and but for magnetic metals and some other magnets set the film's thinning and inner displacements and each slab's far face, which DFT holds as they are. r²SCAN+rVV10 in our DFT code (PAW, 480 eV, dipole correction) relaxed up to 6 Å on each side of the interface, and the same atoms of each slab alone, for up to three pairs of endings. The values are those of the pair with the highest work of separation less the cost of its two cuts, which is the potential's less what the bare slabs gain in DFT. Band edges are those of the unstrained bulk crystals in HSE06, plus any spin–orbit shift from r²SCAN in VASP, lined up by the atoms' potentials in each slab's middle, and followed to the interface along any field there.", "check_against_measurements": {"summary": "The valence offsets were compared with published measurements on 103 pairs, whatever face was measured, and the conduction offsets on 40, many of them derived from measured gaps. They were 0.91 and 0.93 eV off (root mean square). Half of the valence offsets were within 0.38 eV, but 19 missed by over 1 eV, and the worst by 3.9 eV. Sorted afterwards, those with a face that is said to be made neutral by a partly filled plane, or with a warning of a field, did no better than predicting no change, and those with a gap of over 6 eV were about 1.2 eV off. The work and the dipole are unchecked. About a fifth of the library was added after this comparison: most of its magnets, ordered alloys and semimetals, every crystal of over 24 atoms, and those with Pr, Nd or a noble gas.", "properties": {"valence offset": {"bar": "missed, with a mean error in a change of 0.92 eV, against a bar of 0.35 and 1.76 for predicting no change", "least_change_taken_as_resolved": "0.95 eV"}, "conduction offset": {"bar": "missed, with a mean error in a change of 0.70 eV, against a bar of 0.35 and 1.42 for predicting no change", "least_change_taken_as_resolved": "0.95 eV"}}}, "known_limit": "Our DFT code often warns that a k-mesh, which is shifted off Γ, lacks the crystal's symmetry. For 107 bulk crystals with that warning, the HSE06 gaps were within 0.1 eV of VASP's. Its effect on the slabs is untested.", "warnings": ["Nothing tests how far the two crystals would react in time, or whether this interface could be grown. Other faces, endings or oxygen contents can give very different values."], "caution": "Some of these results are doubtful; see the notes after them.", "substrate": {"formula": "ZrO2", "space_group": "Pca2_1", "lattice_lengths_A": [5.272, 5.064, 5.085], "face": "(100)", "cells_in_the_ending": 1, "outer_planes_before_relaxing": "O, O at 0.5 Å, Zr at 1.1 Å, Zr at 1.4 Å (the cut goes through a plane of O₂, and leaves it partly filled, with O)", "on_the_relaxed_bare_face": "each element's outermost atom lies at a depth of 0.0 Å for O and 0.9 Å for Zr", "hse06_gap_eV": 5.5, "r2scan_rvv10_gap_without_spin_orbit_coupling_eV": 4.39, "spin_orbit_coupling_included": true, "bare_ionisation_energy_eV": 8.52, "bare_electron_affinity_eV": 3.02}, "film": {"formula": "Rb2PbCl6", "space_group": "Fm-3m", "lattice_lengths_A": [10.141, 10.141, 10.141], "face": "(100)", "cells_in_the_ending": 1, "outer_planes_before_relaxing": "RbCl, PbCl₄ at 2.5 Å (the cut goes through a plane of Rb₂Cl₂, and leaves it partly filled, with RbCl)", "on_the_relaxed_bare_face": "each element's outermost atom lies at a depth of 0.0 Å for Cl, 0.5 Å for Rb and 2.6 Å for Pb", "note": "The lattice lengths are the unstrained crystal's, and the bare levels the strained film's.", "hse06_gap_eV": 2.28, "r2scan_rvv10_gap_without_spin_orbit_coupling_eV": 1.46, "spin_orbit_coupling_included": true, "bare_ionisation_energy_eV": 6.92, "bare_electron_affinity_eV": 4.64}, "fit": "1 cell of Rb₂PbCl₆(100) on 2 of ZrO₂(100), with [01-1] along [011], in 51.5 Å² and 129 atoms; the film is strained by +0.3% and −0.1% in the plane and +0.0% along its normal", "values": {"valence_offset_eV": -0.12, "conduction_offset_eV": -3.34, "work_of_separation_J_per_m2": 0.33, "shortest_distance_across_A": 2.88, "interface_dipole_eV": -1.72, "alignment": "between types I and II, as the two valence edges are nearly level"}, "standard_errors": {}, "definitions": {"valence_offset_eV": "The film's valence edge less the substrate's.", "conduction_offset_eV": "The film's conduction edge less the substrate's.", "work_of_separation_J_per_m2": "The energy to part the interface into two relaxed slabs, with the film still strained.", "shortest_distance_across_A": "The shortest distance between an atom of the substrate and one of the film.", "interface_dipole_eV": "How far joining raises the film's levels against the substrate's, from where a common vacuum level puts them."}, "search": ["the learned potential PET-MAD, with D3's dispersion, relaxed 32 placings, and has a work of separation of 0.37 J/m² for this one", "ZrO₂ ends, before relaxing and in one cell of its face, in O, O at 0.5 Å, Zr at 1.1 Å, Zr at 1.4 Å (the cut goes through a plane of O₂, and leaves it partly filled, with O)", "Rb₂PbCl₆ ends, before relaxing and in one cell of its face, in RbCl, PbCl₄ at 2.5 Å (the cut goes through a plane of Rb₂Cl₂, and leaves it partly filled, with RbCl)"], "other_endings": [], "bonding": "shortest distance across 2.88 Å (Cl–Zr, the film's atom first); contacts within 1.17 times their covalent radii and 0.7 Å of both atoms' shortest: Cl–Zr 3.9 per nm² at 2.88–3.03 Å, Rb–O 5.8 per nm² at 3.00–3.29 Å, Rb–Zr 1.9 per nm² at 3.58 Å", "structure": {"cell_A": [[5.064, 5.085, 0.0], [-5.064, 5.085, 0.0], [0.0, 0.0, 60.48]], "symbols": "O O Zr Zr O O O O Zr Zr O O O O Zr Zr O O O O Zr Zr O O O O Zr Zr O O O O Zr Zr O O O O Zr Zr O O O O Zr Zr O O O O Zr Zr O O O O Zr Zr O O O O Zr Zr O O O O Zr Zr O O O O Zr Zr O O O O Zr Zr O O Rb Cl Pb Cl Cl Cl Cl Cl Rb Rb Cl Pb Cl Cl Cl Cl Cl Rb Rb Cl Pb Cl Cl Cl Cl Cl Rb Rb Cl Pb Cl Cl Cl Cl Cl Rb Rb Cl Pb Cl Cl Cl Cl Cl Rb", "substrate_atoms": 84, "positions_from_the_learned_potential_A": [[0.03, 8.92, 7.73], [-2.56, 6.23, 7.92], [1.22, 2.55, 8.68], [-1.23, 5.04, 8.84], [2.74, 3.48, 9.54], [0.1, 1.27, 9.79], [0.11, 3.8, 10.33], [-2.3, 5.95, 10.66], [-1.21, 7.63, 11.28], [-3.87, 5.06, 11.57], [2.21, 3.31, 12.16], [-0.18, 6.35, 12.58], [-0.18, 8.89, 12.9], [-2.89, 5.79, 13.37], [1.18, 2.55, 13.91], [-1.18, 5.09, 14.23], [2.89, 3.25, 14.77], [0.19, 1.27, 15.3], [0.19, 3.81, 15.48], [-2.17, 5.79, 16.01], [-1.18, 7.64, 16.55], [-3.88, 5.09, 16.87], [2.17, 3.25, 17.41], [-0.19, 6.36, 17.93], [-0.19, 8.9, 18.12], [-2.89, 5.79, 18.65], [1.18, 2.55, 19.18], [-1.18, 5.09, 19.51], [2.89, 3.25, 20.04], [0.18, 1.25, 20.51], [0.2, 3.81, 20.79], [-2.23, 5.86, 21.25], [-1.19, 7.59, 21.84], [-3.86, 5.06, 22.16], [2.28, 3.35, 22.72], [-0.1, 6.34, 23.06], [-0.13, 8.8, 23.73], [-2.84, 5.92, 23.92], [1.24, 2.51, 24.5], [-1.59, 4.55, 24.61], [2.49, 3.64, 25.5], [-0.05, 1.49, 25.67], [0.03, 3.84, 7.73], [2.51, 6.23, 7.92], [1.22, 7.64, 8.68], [3.83, 5.04, 8.84], [-2.32, 3.48, 9.54], [0.1, 6.35, 9.79], [0.11, 8.89, 10.33], [2.77, 5.95, 10.66], [-1.21, 2.54, 11.28], [1.19, 5.06, 11.57], [-2.86, 3.31, 12.16], [-0.18, 1.26, 12.58], [-0.18, 3.8, 12.9], [2.17, 5.79, 13.37], [1.18, 7.64, 13.91], [3.88, 5.09, 14.23], [-2.17, 3.25, 14.77], [0.19, 6.36, 15.3], [0.19, 8.9, 15.48], [2.89, 5.79, 16.01], [-1.18, 2.55, 16.55], [1.18, 5.09, 16.87], [-2.89, 3.25, 17.41], [-0.19, 1.27, 17.93], [-0.19, 3.81, 18.12], [2.17, 5.79, 18.65], [1.18, 7.64, 19.18], [3.88, 5.09, 19.51], [-2.17, 3.25, 20.04], [0.18, 6.34, 20.5], [0.19, 8.88, 20.85], [2.84, 5.86, 21.26], [-1.16, 2.52, 21.83], [1.22, 5.08, 22.15], [-2.62, 3.52, 22.8], [-0.21, 1.14, 23.09], [-0.1, 3.72, 23.47], [2.21, 5.92, 24.0], [0.81, 7.2, 24.79], [3.88, 5.11, 24.83], [-2.69, 3.24, 25.54], [-0.42, 5.83, 25.68], [-2.57, 6.56, 52.21], [-0.04, 9.09, 52.75], [-0.03, 9.1, 50.19], [-0.02, 1.46, 50.15], [-0.05, 6.56, 50.14], [2.5, 4.0, 50.15], [-2.57, 4.03, 50.15], [-0.03, 9.1, 47.65], [2.5, 6.56, 47.63], [-2.57, 6.56, 47.54], [-0.04, 4.02, 47.59], [-0.03, 4.02, 45.05], [-0.03, 6.55, 45.05], [-0.04, 1.48, 45.05], [-2.57, 4.02, 45.05], [2.5, 4.01, 45.05], [-0.04, 4.02, 42.52], [-2.57, 6.56, 42.51], [2.5, 6.56, 42.51], [-0.04, 9.1, 42.51], [-0.03, 9.1, 39.98], [-0.03, 1.47, 39.98], [-0.04, 6.57, 39.98], [2.5, 4.02, 39.98], [-2.57, 4.01, 39.98], [-0.04, 9.1, 37.44], [2.5, 6.56, 37.44], [-2.57, 6.56, 37.44], [-0.04, 4.02, 37.44], [-0.03, 4.02, 34.9], [-0.03, 6.55, 34.9], [-0.04, 1.48, 34.9], [-2.57, 4.02, 34.9], [2.5, 4.01, 34.9], [-0.04, 3.99, 32.35], [-2.58, 6.56, 32.42], [2.5, 6.56, 32.36], [-0.02, 9.16, 32.36], [-0.04, 9.09, 29.84], [-0.07, 1.43, 29.67], [-0.04, 6.56, 29.86], [2.5, 3.99, 29.81], [-2.59, 4.0, 29.75], [-0.08, 8.87, 27.04], [-2.51, 6.58, 27.69]], "relaxed_positions_A": [[0.03, 8.92, 7.73], [-2.56, 6.23, 7.92], [1.22, 2.55, 8.68], [-1.23, 5.04, 8.84], [2.74, 3.48, 9.54], [0.1, 1.27, 9.79], [0.11, 3.8, 10.33], [-2.3, 5.95, 10.66], [-1.21, 7.63, 11.28], [-3.87, 5.06, 11.57], [2.21, 3.31, 12.16], [-0.18, 6.35, 12.58], [-0.18, 8.89, 12.9], [-2.89, 5.79, 13.37], [1.18, 2.55, 13.91], [-1.18, 5.09, 14.23], [2.89, 3.25, 14.77], [0.19, 1.27, 15.3], [0.19, 3.81, 15.48], [-2.17, 5.79, 16.01], [-1.18, 7.64, 16.55], [-3.88, 5.09, 16.87], [2.17, 3.25, 17.41], [-0.19, 6.36, 17.93], [-0.19, 8.9, 18.12], [-2.89, 5.79, 18.65], [1.18, 2.55, 19.18], [-1.18, 5.09, 19.51], [2.89, 3.25, 20.04], [0.19, 1.26, 20.52], [0.2, 3.81, 20.8], [-2.23, 5.86, 21.26], [-1.19, 7.59, 21.83], [-3.86, 5.06, 22.17], [2.29, 3.36, 22.72], [-0.11, 6.35, 23.06], [-0.11, 8.83, 23.75], [-2.85, 5.92, 23.93], [1.26, 2.53, 24.51], [-1.58, 4.56, 24.62], [2.53, 3.64, 25.5], [-0.05, 1.51, 25.67], [0.03, 3.84, 7.73], [2.51, 6.23, 7.92], [1.22, 7.64, 8.68], [3.83, 5.04, 8.84], [-2.32, 3.48, 9.54], [0.1, 6.35, 9.79], [0.11, 8.89, 10.33], [2.77, 5.95, 10.66], [-1.21, 2.54, 11.28], [1.19, 5.06, 11.57], [-2.86, 3.31, 12.16], [-0.18, 1.26, 12.58], [-0.18, 3.8, 12.9], [2.17, 5.79, 13.37], [1.18, 7.64, 13.91], [3.88, 5.09, 14.23], [-2.17, 3.25, 14.77], [0.19, 6.36, 15.3], [0.19, 8.9, 15.48], [2.89, 5.79, 16.01], [-1.18, 2.55, 16.55], [1.18, 5.09, 16.87], [-2.89, 3.25, 17.41], [-0.19, 1.27, 17.93], [-0.19, 3.81, 18.12], [2.17, 5.79, 18.65], [1.18, 7.64, 19.18], [3.88, 5.09, 19.51], [-2.17, 3.25, 20.04], [0.18, 6.34, 20.51], [0.19, 8.88, 20.86], [2.84, 5.86, 21.26], [-1.16, 2.52, 21.82], [1.22, 5.09, 22.14], [-2.62, 3.52, 22.82], [-0.22, 1.16, 23.09], [-0.1, 3.74, 23.48], [2.2, 5.92, 24.0], [0.82, 7.22, 24.78], [3.88, 5.15, 24.83], [-2.7, 3.26, 25.55], [-0.42, 5.87, 25.68], [-2.57, 6.55, 52.18], [-0.04, 9.08, 52.72], [-0.04, 9.09, 50.16], [-0.02, 1.45, 50.12], [-0.05, 6.55, 50.11], [2.49, 3.99, 50.12], [-2.57, 4.02, 50.12], [-0.04, 9.09, 47.62], [2.49, 6.55, 47.6], [-2.57, 6.55, 47.52], [-0.04, 4.01, 47.56], [-0.04, 4.01, 45.02], [-0.03, 6.54, 45.02], [-0.05, 1.47, 45.02], [-2.57, 4.01, 45.02], [2.49, 4.0, 45.02], [-0.04, 4.01, 42.49], [-2.57, 6.55, 42.48], [2.49, 6.55, 42.48], [-0.04, 9.09, 42.48], [-0.04, 9.09, 39.95], [-0.03, 1.46, 39.95], [-0.05, 6.56, 39.95], [2.49, 4.01, 39.95], [-2.57, 4.0, 39.95], [-0.04, 9.09, 37.41], [2.49, 6.55, 37.41], [-2.57, 6.55, 37.41], [-0.04, 4.01, 37.41], [-0.04, 4.01, 34.87], [-0.03, 6.54, 34.87], [-0.05, 1.47, 34.87], [-2.57, 4.01, 34.87], [2.49, 4.0, 34.87], [-0.04, 3.99, 32.33], [-2.57, 6.55, 32.38], [2.5, 6.56, 32.31], [-0.02, 9.14, 32.36], [-0.04, 9.09, 29.83], [-0.07, 1.43, 29.73], [-0.04, 6.57, 29.88], [2.5, 3.99, 29.85], [-2.59, 4.01, 29.78], [-0.08, 8.91, 27.13], [-2.52, 6.6, 27.69]], "largest_force_eV_per_A": 0.014}, "notes_on_the_results": {"warnings": ["ZrO₂'s bare levels, and so the dipole, are those of its partly filled plane, and may be far from a real surface's. So may the line-up, where the crystals hardly bond.", "Rb₂PbCl₆'s bare levels, and so the dipole, are those of its partly filled plane, and may be far from a real surface's. So may the line-up, where the crystals hardly bond."]}, "run_times": ["structure search with the learned potential PET-MAD and D3 (129 atoms): 394 s on 16 vCPUs (AMD EPYC).", "r²SCAN+rVV10 potentials and edges of a bulk crystal in our DFT code, 2 runs (9 to 12 atoms): 5 to 8 s each on 16 vCPUs (AMD EPYC, Intel Xeon).", "HSE06 band edges of a bulk crystal in our DFT code, 2 runs (9 to 12 atoms): 6 to 8 s each on 16 vCPUs (AMD EPYC).", "r²SCAN+rVV10 relaxation of a slab in our DFT code, 3 runs (45 to 129 atoms): 42 to 208 s each on 16 vCPUs (AMD EPYC, Intel Xeon).", "r²SCAN+rVV10 single point of a slab in our DFT code, 3 runs (45 to 129 atoms): 33 to 238 s each on 16 vCPUs (AMD EPYC, Intel Xeon)."]}